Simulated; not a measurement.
{"series": "Adsorption of TiCl4 on amorphous Al₂O₃, beyond DFT", "what_changes": "how the surface is ended", "about": "These values are gathered from the members' own records, and the series may have further members that aren't given here. A pair of members is compared in the methods that have both. The methods disagree on it if two put it in opposite orders, each by more than any stated margin, and it's otherwise too close to tell if one is within that margin. Signs are counted likewise. A percentage is null where the mean size is within the margin. Agreement between methods doesn't show that they're right.", "quantities": [{"quantity": "adsorption energy, in eV", "methods_and_checks": ["Plane-wave PAW DFT, with one adsorbate in a periodic slab's cell. A learned potential proposed the poses, r²SCAN+rVV10 relaxed the best, and the other functionals took its lowest structure, which they relaxed again on metals and left as it was elsewhere, so another form may be lower in them. Each value is for the lowest structure found in which the adsorbate stays whole, counted from the clean slab and the free adsorbate, and is negative for binding. A member that reacted in every start, or in effect in its lowest structure, is missing. Reactions weren't searched for and no barrier was calculated, so a member with no remark on a lower product may be only metastable too. Members can also differ in their cell, as each one's coverage shows, and unlike surfaces in their slab's thickness and in how fully they're ended. The methods beyond DFT are single points on r²SCAN+rVV10's structures. The RPA takes the whole slab and PBEsol's orbitals, and rSE adds renormalised single excitations. A CCSD(T)-corrected value is RPA+rSE's on the slab, or failing that r²SCAN+rVV10's, plus CCSD(T)'s difference from it on a capped cluster."], "members": [{"member": "amorphous Al₂O₃ with 7.2 F per nm²", "note": "0.9 per nm²; Ti bonded to the surface's O at 1.73 Å, with 1 Ti–Cl bond much stretched, with 3 Al–O and 1 Al–F bonds of the slab opened, reaching below the outermost atoms; counted from a metastable form of the clean slab; in r²SCAN+rVV10 its class is unchecked against measurements; its own record has a doubt; in RPA+rSE its class is unchecked against measurements", "RPA+rSE": -1.49, "RPA": -1.34, "r²SCAN+rVV10": -1.62, "rev-vdW-DF2": -1.28, "RPBE-D3": -1.19, "HSE06-D3": -1.87, "ωB97M-V": -1.68}, {"member": "amorphous Al₂O₃ with 7.2 OH per nm²", "note": "0.9 per nm²; Ti bonded to the surface's O at 2.12 Å, reaching below the outermost atoms; counted from a metastable form of the clean slab; in r²SCAN+rVV10 its class is unchecked against measurements; in RPA+rSE its class is unchecked against measurements", "RPA+rSE": -1.8, "RPA": -1.2, "r²SCAN+rVV10": -1.6, "rev-vdW-DF2": -1.27, "RPBE-D3": -1.27, "HSE06-D3": -1.75, "ωB97M-V": -1.71}], "agreement": {"margin": 0.05, "all methods": {"on_each_member's_sign": {"agree": 2, "disagree": 0}, "on_each_pair's_order": {"agree": 0, "disagree": 1}}, "RPA against RPA+rSE": {"on_each_member's_sign": {"agree": 2, "disagree": 0}, "on_each_pair's_order": {"agree": 0, "disagree": 1}, "mean_difference": 0.375, "mean_absolute_difference_as_percent_of_the_mean_size": 22.8, "mean_absolute_difference_in_changes_between_members_as_percent_of_their_mean_size": 145.2}, "r²SCAN+rVV10 against RPA+rSE": {"on_each_member's_sign": {"agree": 2, "disagree": 0}, "on_each_pair's_order": {"agree": 0, "disagree": 0, "too_close_to_tell": 1}, "mean_difference": 0.035, "mean_absolute_difference_as_percent_of_the_mean_size": 10.0, "mean_absolute_difference_in_changes_between_members_as_percent_of_their_mean_size": 106.5}, "rev-vdW-DF2 against RPA+rSE": {"on_each_member's_sign": {"agree": 2, "disagree": 0}, "on_each_pair's_order": {"agree": 0, "disagree": 0, "too_close_to_tell": 1}, "mean_difference": 0.37, "mean_absolute_difference_as_percent_of_the_mean_size": 22.5, "mean_absolute_difference_in_changes_between_members_as_percent_of_their_mean_size": 103.2}, "RPBE-D3 against RPA+rSE": {"on_each_member's_sign": {"agree": 2, "disagree": 0}, "on_each_pair's_order": {"agree": 1, "disagree": 0}, "mean_difference": 0.415, "mean_absolute_difference_as_percent_of_the_mean_size": 25.2, "mean_absolute_difference_in_changes_between_members_as_percent_of_their_mean_size": 74.2}, "HSE06-D3 against RPA+rSE": {"on_each_member's_sign": {"agree": 2, "disagree": 0}, "on_each_pair's_order": {"agree": 0, "disagree": 1}, "mean_difference": -0.165, "mean_absolute_difference_as_percent_of_the_mean_size": 13.1, "mean_absolute_difference_in_changes_between_members_as_percent_of_their_mean_size": 138.7}, "ωB97M-V against RPA+rSE": {"on_each_member's_sign": {"agree": 2, "disagree": 0}, "on_each_pair's_order": {"agree": 0, "disagree": 0, "too_close_to_tell": 1}, "mean_difference": -0.05, "mean_absolute_difference_as_percent_of_the_mean_size": 8.5, "mean_absolute_difference_in_changes_between_members_as_percent_of_their_mean_size": 90.3}}}]}